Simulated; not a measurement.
{"reaction": "Pt(CH2CHCH2)2 + SiH4 → Pt(CH2CHCH2)(SiH3) + CH3CHCH2", "what": "Silylation in the gas: the SiH3 of SiH4 takes the place of CH2CHCH2 on Pt, and that leaves with its H.", "abbreviations": {"CH2CHCH2": "allyl"}, "about": "One reaction of two uncharged molecules in the gas. The first is a precursor for atomic layer or chemical vapour deposition, a fragment of one or the product of its earlier exchanges, and the other a co-reactant, etchant, by-product or radical that it may meet. Such reactions run where doses overlap, and are only analogues of those on a surface. The reaction was listed by rule, so the same pair may react faster in another way, and its molecules may never have been made. Each is taken as a monomer, though some, such as BH3 and many of Al's, dimerise. Formulas show which atoms are joined, and no multiple bonds.", "method": {"program": "PySCF 2.15.1, in Gaussian basis sets with density fitting. Elements beyond Kr have scalar-relativistic core potentials, and lighter ones no relativity.", "search": "The learned potential OrbMol-v2 searched each molecule's shapes, conformers and spins. It sought the path from random guesses with the bonds half made, and by drawing the free molecules together, and followed each saddle down on both sides. Isomers of one complex are taken to interconvert freely.", "structures": "The lowest few forms of each molecule and the lowest path's saddles were relaxed in ωB97X-D3(BJ), in def2-TZVP with def2-SVP on C and H. So were that path's intermediates, and the reactants' complex and the deepest one where the potential binds them by over 34 kJ/mol, in one whole spin. That functional also gave the harmonic vibrations (by finite differences), the dipoles, the Mayer bond orders and the Hirshfeld charges, whose free atoms are spherical, spin-restricted Hartree–Fock ones.", "energies": "Single points on those structures in def2-TZVPD, with no counterpoise correction. ωB97M-V is the main method, and each molecule has the spin that is lowest in it. Open shells are unrestricted, and so is a singlet saddle, pair's complex or molecule with a partly filled d shell, where ωB97X-D3(BJ) finds that lower. Those states were tested for stability only in that functional, from which the others start. The d⁰ molecules of Cr, Ru and Os were tested too, unless a doubt says otherwise, but are taken as open shells only where all four functionals prefer that by 8 kJ/mol or more, since exact exchange favours it. Other singlet molecules are restricted and untested. r²SCAN has no exact exchange, and usually puts barriers too low. Spin–orbit coupling is left out, but for the levels of free O, OH and halogen atoms, which are from separate first-order PBE0 runs in our DFT code.", "CCSD(T)": "On restricted Hartree–Fock orbitals with a frozen core, in def2-TZVPP, plus MP2's change on going to def2-QZVPP. It isn't extrapolated to a complete basis. Transition metals' outer s and p shells, and the d shells of Ga to Br and In to I, are correlated in these valence bases with no counterpoise correction, which overbinds their saddles and complexes (by up to 26 kJ/mol, or 39%, in a few tests in MP2).", "thermal_terms": "Ideal gases at 1 bar, of rigid rotors with unscaled harmonic vibrations, each in one conformer. The entropy of modes under about 100 cm⁻¹ is damped by Grimme's formula. All the methods share these terms.", "rates": "Transition-state theory from the free reactants over each saddle, with Eckart's tunnelling. That is in series with their meeting, as hard spheres 5 Å across, and with the products' parting, by detailed balance with such a meeting (or for a single product, with its falling apart at kT/h). They're forward rates, in the limit of high pressure, with any complex in a steady state. An error of 10 kJ/mol changes one eightfold at 300 °C. The shared entropies' error can be tenfold too, and isn't in the spread."}, "known_errors": ["Against measurements on small molecules, ωB97M-V missed three of our five marks. Its reaction enthalpies are off by 7 kJ/mol on average (8%) in 27 cases with no transition metal, which passed, and by 20 (24%) in 14 with one, which missed. Its 16 rates of abstraction are off threefold on average, which passed. Its 12 other rates are off twentyfold, and their changes between like cases by 106%, which missed. The worst are its only two of transition metals: Ti(NMe2)4 with NH3 is ten million times too slow, for no known reason, and Fe(CO)4 with H2, which changes spin, 20,000 times too fast. Its 20 activation energies are off by 7 kJ/mol (42%), which missed. In that order CCSD(T), which lacks that Ti case, is off by 6%, 16%, elevenfold, eightfold and 21%. Four more cases have no calculated rate. Nearly all the rates are of silanes and germanes, and none is of Mo, W, Ru, Rh or Ir, nor of an exchange between centres, a silylation, an addition to an oxo or a transfer of O.", "In 47 random cases with a rate, most of them small, a separate search from other random starts gave one over ten times higher in 1 (2%), by 300,000 times, and over ten times lower in 2.", "DFT refines only the potential's lowest saddle for a stage, unless that fails. "], "molecules": {"Pt(CH2CHCH2)2": {"spin": "singlet", "reacting_bonds": ["Pt–C 2.11 Å, order 0.43; summed over that group's 3 donor atoms, 1.77"], "charges_e": ["Pt +0.27"], "dipole_D": 0.32, "symmetry_number": 2}, "SiH4": {"spin": "singlet", "reacting_bonds": ["H–Si 1.48 Å, order 0.96"], "dipole_D": 0.0, "symmetry_number": 12}, "Pt(CH2CHCH2)(SiH3)": {"spin": "singlet", "reacting_bonds": ["Pt–Si 2.33 Å, order 1.01"], "charges_e": ["Pt +0.17"], "dipole_D": 4.22, "symmetry_number": 1}, "CH3CHCH2": {"spin": "singlet", "reacting_bonds": ["H–C 1.10 Å, order 0.96"], "dipole_D": 0.39, "symmetry_number": 1}}, "of_which_zero_point_kJ_mol": 3.8, "reaction_entropy_at_298_K_J_mol_K": 75.2, "paths": [{"whole_spin": "singlet", "tries": 208, "path": "The lowest found. A lower one may exist.", "stages": [{"saddle_between": "the reactants' complex and the products' complex, by descents on the potential, whose saddle is like this one", "imaginary_mode_cm-1": "784i", "enthalpy_over_the_free_reactants_at_298_K_kJ_mol": {"ωB97M-V": 40.6, "PW6B95-D3(BJ)": 47.5, "PBE0-D3(BJ)": 32.8, "r²SCAN-D4": 33.6, "CCSD(T)": 41.0, "range": "14.7 kJ/mol, 38% of their mean size", "signs": "agree"}, "of_which_zero_point_kJ_mol": 1.4, "entropy_at_298_K_J_mol_K": -111.6, "parting": ["Pt–C 2.19 Å, order 0.58; summed over that group's 3 donor atoms, 0.65", "H–Si 2.30 Å, order 0.17"], "forming": ["Pt–Si 2.35 Å, order 0.86", "H–C 1.56 Å, order 0.29"], "other_bonds_between_the_two": ["Pt–H 1.58 Å, order 0.53", "C–Si 3.02 Å, order 0.15"], "charge_on_the_first_reactants_atoms_e": 0.13, "structure_Å": "Pt 0.00 0.00 0.00; C 0.16 1.66 -1.54; H -0.54 1.25 -2.28; H 1.14 1.98 -1.91; C -0.31 2.14 -0.32; H 0.36 2.76 0.29; C -1.45 1.54 0.31; H -2.31 1.26 -0.32; H -1.71 1.87 1.32; C 3.65 0.36 -1.15; H 4.54 0.86 -0.75; H 3.42 0.52 -2.21; C 2.89 -0.42 -0.38; H 3.16 -0.56 0.67; C 1.66 -1.15 -0.84; H 1.79 -2.23 -0.65; H 1.49 -1.05 -1.92; Si -1.10 -1.08 1.77; H -2.56 -1.21 1.48; H -0.64 -2.46 2.11; H -0.97 -0.30 3.03; H 0.57 -1.45 0.24"}], "lowest_complexes_found": [{"what": "the products' complex", "enthalpy_over_the_free_reactants_at_298_K_kJ_mol": {"ωB97M-V": -113.2, "PW6B95-D3(BJ)": -105.8, "PBE0-D3(BJ)": -119.1, "r²SCAN-D4": -113.2, "range": "13.3 kJ/mol, 12% of their mean size", "signs": "agree"}, "entropy_at_298_K_J_mol_K": -125.5, "parting": ["Pt–C 2.13 Å, order 0.63; summed over that group's 3 donor atoms, 1.20", "H–Si 2.91 Å, order 0.00"], "forming": ["Pt–Si 2.35 Å, order 0.89", "H–C 1.10 Å, order 0.96"], "other_bonds_between_the_two": ["C–Si 2.93 Å, order 0.17", "C–Si 2.96 Å, order 0.13"], "charge_on_the_first_reactants_atoms_e": 0.14}]}], "rates": {"°C": [100, 200, 300, 400], "log10_rate_constant_cm3_per_molecule_and_s": {"ωB97M-V": [-18.0, -16.8, -15.9, -15.3], "PW6B95-D3(BJ)": [-19.0, -17.5, -16.5, -15.8], "PBE0-D3(BJ)": [-16.9, -15.9, -15.2, -14.7], "r²SCAN-D4": [-17.1, -16.0, -15.3, -14.7], "CCSD(T)": [-18.1, -16.8, -15.9, -15.3], "range": [2.1, 1.6, 1.3, 1.1]}, "ωB97M-V_log10_chance_per_collision": [-8.7, -7.4, -6.6, -6.0], "ωB97M-V_limited_at_300_°C_by": "a saddle", "ωB97M-V_tunnelling_factor_at_the_highest_saddle": [1.0, 1.0, 1.0, 1.0]}, "doubts": ["Some of these results are doubtful; see the notes after them."], "notes_on_the_results": {"doubts": ["On the potential the singlet saddle's descent towards the reactants stops in a strained form, about 29 kJ/mol over them. The way between the two wasn't sought, so the barrier may be higher.", "At 100 °C and 1 bar a complex's free energy in ωB97M-V is 66 kJ/mol under both the free reactants' and the products'. So once collisions have cooled it the pair can be held there, and the products may come far more slowly than this rate, which counts only free reactants."]}, "run_times": ["search over shapes, conformers and spins, with the learned potential OrbMol-v2, 4 runs (5 to 17 atoms): 13 to 99 s each on 4 vCPUs (AMD EPYC, Intel Xeon).", "ωB97X-D3(BJ) relaxations and vibrations, and single points in four functionals, in PySCF, 2 runs (13 to 17 atoms): 593 to 759 s each on 8 vCPUs (AMD EPYC).", "ωB97X-D3(BJ) relaxations and vibrations, and single points in four functionals, in PySCF, 2 runs (5 to 9 atoms): 24 to 117 s each on 4 vCPUs (AMD EPYC).", "search for a reaction's path, with the learned potential OrbMol-v2, 2 runs (22 atoms): 900 to 1,725 s each on 16 vCPUs (AMD EPYC, Intel Xeon).", "ωB97X-D3(BJ) saddle search and vibrations, and single points in four functionals, in PySCF (22 atoms): 1,619 s on 8 vCPUs (Intel Xeon).", "ωB97X-D3(BJ) relaxation of a complex, its vibrations, and single points in four functionals, in PySCF (22 atoms): 2,327 s on 8 vCPUs (Intel Xeon).", "CCSD(T) in a triple-zeta basis, and MP2 in that and a quadruple-zeta one, in PySCF, 2 runs (17 to 22 atoms): 2,247 to 4,950 s each on 32 vCPUs (AMD EPYC, Intel Xeon).", "CCSD(T) in a triple-zeta basis, and MP2 in that and a quadruple-zeta one, in PySCF, 2 runs (5 to 9 atoms): 38 to 78 s each on 4 vCPUs (AMD EPYC, Intel Xeon).", "ωB97X-D3(BJ) relaxations and vibrations, and single points in four functionals, in PySCF (13 atoms): 372 s on 16 vCPUs (AMD EPYC).", "CCSD(T) in a triple-zeta basis, and MP2 in that and a quadruple-zeta one, in PySCF (13 atoms): 1,245 s on 16 vCPUs (AMD EPYC)."]}